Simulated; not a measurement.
{"formula": "RaCrS3", "space_group": "P6_3/mmc", "property": "orbital make-up of the electronic states", "method": {"name": "r²SCAN, with Löwdin's projections of the states", "program": "our DFT code", "known_error": "In our tests on 61 crystals, our DFT code and VASP agreed within 0.05 eV on a centre and 1 point on a share nine times in ten, but another choice of orbitals often changes a share by 10 to 60% of itself, and typically moves a centre by 0.1 eV, or by 0.3 for an early metal's d and 0.7 for a metal's p."}, "notes": ["Our DFT code projects the states on free atoms' orbitals, made orthogonal by Löwdin's method, and our own script averages over energy, so counts and shares are approximate.", "A shell's centre is the mean energy of the middle 80% of its filled states, over all its element's atoms, and its marks are the means around their 10% and 90% points. Its count includes its share of the bonds, so a formally empty shell has one too.", "Energies are from the Fermi level, and states are counted down to −17 eV. A shell may have gaps between its marks, so its centre is a mean and needn't be a level. Weight in a distant band can pull a mark far out, and the centre too.", "Densities of states are of both spins, and are converged to about 5%, except beside narrow peaks and in dips. Those at the Fermi level are averaged over about 0.1 eV, so beside a steep edge they take in its tail.", "The rest of the states lies in shells that aren't named, such as most elements' outer s, or in no orbital, as between the atoms. Most metals' empty p shells aren't projected on, so their neighbours' counts and shares take in part of that weight.", "The empty d shell of Ra is projected on for the shares, and not for the counts.", "The d shell of Ra is wide enough to take in part of the neighbours' states, so its weight at the Fermi level can be too high.", "The values leave out spin–orbit coupling.", "The remaining notes are on the crystal's structure and ground state.", "Nearly all the compounds of Ra from which the hull is built are copies of like elements' compounds, so a missing competing phase is likelier than usual.", "Without a U, r²SCAN can turn an insulating sulfide or selenide with moments into a metal, as r²SCAN did GaV₄S₈ in our tests, though most such metals had no gap in HSE06 either.", "r²SCAN can give a metal moments that are too large, or that the real one lacks, and can choose the wrong order."], "caution": "The crystal's structure or ground state is in some doubt; see the notes after the results.", "structure": {"cell": {"a": 6.841, "c": 5.693}, "sites": [["Ra", "2c", "1/3", "2/3", 0.25], ["Cr", "2a", 0, 0, 0], ["S", "6h", 0.8403, 0.6806, 0.25]], "relaxed_in": "r²SCAN", "starting_structure": "a guess, made by putting other elements into another crystal's structure, with its cell estimated from like compounds, by learned potentials and a fit to DFT's volumes"}, "values": {"filled_shells": {"Cr 3d": {"electrons_per_atom": 4.8, "centre_eV": -2.4, "lower_mark_eV": null, "upper_mark_eV": -0.6}, "S 3p": {"electrons_per_atom": 4.8, "centre_eV": -2.3, "lower_mark_eV": -4.2, "upper_mark_eV": -0.3}}, "states_at_the_fermi_level_per_eV_per_atom": 0.99, "mean_states_per_eV_per_atom_in_ranges_from_the_fermi_level": {"−1.5 to 0 eV": 0.91, "−0.3 to 0 eV": 1.16, "0 to 0.3 eV": 0.36, "0 to 1.5 eV": 0.15}, "shares_at_the_fermi_level_percent": {"S 3p": 77, "Cr 3d": 18, "Ra 6d": 3, "the rest": 2}, "states_at_the_fermi_level_per_eV_per_atom_of_its_element": {"Ra 6d": 0.14, "Cr 3d": 0.91, "S 3p": 1.27}}, "ground_state": {"method": "r²SCAN", "program": "our DFT code", "energy_above_hull_meV_per_atom": 55, "magnetic_order": "antiferromagnetic", "kind_of_order_is_decided_in_this_method": false}, "notes_on_the_results": {"notes": ["Part of Cr 3d lies far down, among the s bands, which pull its lower mark down to −5.8 eV, so that isn't given as a value.", "Within 1.5 eV of the Fermi level the density of states, per eV and atom and averaged over about 0.1 eV, is highest (1.37) at −0.10 eV. It stays above half of that from −1.53 to +0.08 eV, which reaches beyond those 1.5 eV. Unaveraged, it is under 0.002, as in a gap or a very light band, from about +0.52 to +1.32 eV.", "The remaining notes are on the crystal's structure and ground state.", "The magnetic order is undecided, since the lowest states are too close to rank with confidence.", "The pattern of the opposed spins is in doubt, since the order that was lowest in rougher runs seems to lack a change of structure by which the ground state gained.", "In its magnetic order, a distortion shifts atoms by up to 0.06 Å, which is averaged out in the structure that is given."]}, "run_times": {"this_property": ["Our DFT code, r²SCAN single point with density of states, 2 runs (20 atoms, 108 k-points, 726-point k-mesh for the density of states, spin-polarised): 3.3 to 4.2 min each on 16 vCPUs (Intel Xeon).", "Of these, the runs added for the analysis of the shells (methods run: r²SCAN) used 53 vCPU-minutes.", "Of these, the runs added for the analysis of the Fermi level (methods run: r²SCAN) used 68 vCPU-minutes.", "A calculation may also rest on runs that weren't added for it."]}}